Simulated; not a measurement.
{"formula": "ScTiNiSi2", "space_group": "C2/m", "property": "plasma frequency and Fermi velocity", "method": {"name": "r²SCAN", "program": "The DFT code and BoltzTraP2 26.3.1", "known_error": "In our tests on 28 metals, its plasma frequencies missed the measured ones by 13% in the median and were mostly too high, most of all in the magnets Fe and FeSn, at 1.7 and 2.6 times the measured."}, "notes": ["BoltzTraP2 interpolated the bands from 404 irreducible k-points. The sums over the Fermi surface are at 300 K, without spin–orbit coupling. The plasma frequency is Drude's, unscreened. All electrons are taken to have one mean free path λ, which isn't calculated. Correlations that make electrons heavier are left out."], "structure": {"cell": {"a": 9.378, "b": 3.916, "c": 9.22, "beta": 118.48}, "sites": [["Sc", "4i", 0.0041, 0, 0.1789], ["Ti", "4i", 0.1781, 0, 0.5968], ["Ni", "4i", 0.2815, 0, 0.1486], ["Si", "4i", 0.3498, 0, 0.9295], ["Si", "4i", 0.4725, 0, 0.6138]], "relaxed_in": "r²SCAN", "starting_structure": "a guess, made by putting other elements into a known structure and scaling its cell"}, "values": {"plasma_frequency_eV": 2.91, "rms_fermi_velocity_1e5_m_per_s": 3.28, "resistivity_times_mean_free_path_1e-16_ohm_m2": 20.0, "lowest_plasma_frequency_eV": 2.58, "highest_plasma_frequency_eV": 3.26, "resistivity_times_mean_free_path_along_best_axis_1e-16_ohm_m2": 15.6, "resistivity_times_mean_free_path_along_worst_axis_1e-16_ohm_m2": 24.0}, "ground_state": {"method": "r²SCAN", "program": "dft", "energy_above_hull_meV_per_atom": 30, "magnetic_order": "none"}, "notes_on_the_results": {"notes": ["The plasma frequency is 3.26 eV at 7° from [10−1], 2.86 at 6° from [101] and 2.58 along b, with a root mean square of 2.91. On their own k-mesh, these sums have 0.45 states per eV and atom at the Fermi level.", "The resistivity times λ is 15.6 × 10⁻¹⁶ Ω m² at 7° from [10−1], 22.6 at 6° from [101] and 24.0 along b, with a harmonic mean of 20.0."]}, "run_times": {"this_property": ["r²SCAN single point with band energies, 3 runs (10 atoms, 300 k-points): from 11 s (bands at 148 k-points) to 26 s (bands at 320 k-points) on 16 vCPUs (AMD EPYC), summing to 54 s.", "BoltzTraP2, band interpolation and Boltzmann transport, 2 runs (10 atoms, 6 bands): 3 s (148 irreducible k-points) and 3 s (404 irreducible k-points) on 4 vCPUs (AMD EPYC).", "Together these used 15 vCPU-minutes."]}}